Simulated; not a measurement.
{"series": "Thermal ALD on hexagonal MoSi₂(10-11) from Mo(CO)6", "what_changes": "the co-reactant", "about": "These values are gathered from the members' own records, and the series may have further members that aren't given here. A pair of members is compared in the methods that have both. The methods disagree on it if two put it in opposite orders, each by more than any stated margin, and it's otherwise too close to tell if one is within that margin. Signs are counted likewise. A percentage is null where the mean size is within the margin. Agreement between methods doesn't show that they're right.", "quantities": [{"quantity": "the width of the film's window of self-limited growth up to 400 °C, in K (25 for each temperature in it)", "methods_and_checks": ["Our own mean-field simulations of thermal ALD on one face of the film, every 25 °C from 50 to 650 °C, with rate constants from plane-wave DFT: rev-vdW-DF2's structures and vibrations, and each functional's single points. Doses are 10 Pa of the precursor for 2 s and 100 Pa of each co-reactant for 10 s. optB88-vdW is close kin to rev-vdW-DF2, and RPBE has no dispersion, which can give a molecule a false barrier to landing. The model has only the film's own surface and buries free carbon only where a quantity says so, so it can miss the decomposition that ends a real window. It assumes that by-products never return, so that an uphill cycle can run, that a dose of Si or B limits itself, and that just one layer of a compound film can react in a cycle, and mixes freely. It also assumes that H and a co-reactant's own species don't crowd the precursor's, though in DFT's layers they do. Many windows rest on that, so a note gives rev-vdW-DF2's value with shared crowding where it differs. Each cycle has its own list of steps, whose choice can change a carbon-bearing precursor's growth hundreds of times, and decide whether there is any. A full layer can jam, since a step's products need their whole size in it, which can give a false lack of growth. Growth can be very sensitive to those sizes: making one residue 7% smaller cut one cycle's a hundredfold, and giving fragments that differ only in H their own sizes, in place of one, moved some onsets by over 200 K, in several functionals alike. Growth counts as the film's where it's near its composition, the precursor doesn't go on depositing with its residues, and no one foreign solid stays favoured, with over one atom a nm² of its foreign elements on the face, through all the doses (in unlimited growth, the precursor's) of the last cycle, or of most of the last ones where they swing. One usually is after some dose, so a real film may be impure. Growth doesn't count as self-limited where a longer dose of the precursor, or of a co-reactant with Al or Zn, was found to raise the deposit steeply, to several layers. All four functionals put every checked deposition from a halide, a carbonyl or RuO4 too far uphill, by about half of its enthalpy's mean size, so a lack of growth, or etching, may be false even where they agree. This model missed our pass mark against published processes (70% of each outcome right, and temperatures within 50 K, better than guessing their median and 75% in order). So did an earlier version, whose cases guided its changes. It ran at its own doses, on flat faces, and is fitted to no case, but wasn't built blind to any. Growth counted, self-limited or not, at any temperature that the paper tried, unless one foreign solid stayed favoured. The figures are rev-vdW-DF2's. Its new cases are too few for a pass. Of 6 processes that grew the metal, it grew it in 3, but all of those are just old cases with one more dose. In 6 that grew an oxide or a nitride, it grew no metal, but nothing else either. For 7 precursors, its temperatures of decomposition were a mean 219 K from the published ones (42% of the absolute temperature; +162 K with its sign), or 120 K (23%; +40 K) if their carbon can become graphite, against 85 K for guessing their median. Many of the published ones are only upper bounds, and one is disputed. On the old cases, which are no test of the changes, it grew the metal in 19 of the 24 that did (RPBE in 4, and rev-vdW-DF2 in 2 if every adsorbate crowds every other), and wrongly in 3 of the 11 that didn't. It was off by 78 K (16%; +58 K) in 18 lowest reported temperatures of growth, against 47 K for guessing, and by 267 K (50%; +255 K) in 8 of decomposition, or 126 K (24%; +37 K) with graphite, against 86 K. Temperatures outside 50 to 650 °C count as those ends, and without graphite 9 of the 15 precursors didn't decompose below 650 °C. Most of the processes that grew the metal burn the ligands of Ru, Rh or Ir, and none confirms the model's growth from a chloride, or of a silicide or an aluminide. The model also missed our pass mark on published processes for Co, Cu, Ni, Pt, W and four nitrides, with no silicide or aluminide among them. They were listed beforehand, but the model was then changed after runs on closely related cycles, and a few weren't calculated. In rev-vdW-DF2 it grew the metal in 13 of 15 that did (7 if every adsorbate crowds every other, and 4 in RPBE), though two of those were only a Cu precursor's own decomposition. The count stayed at 13 until more of nitrogen's steps were added, which made it 14, but that came after these results had been seen, so the gain is no test. It grew the metal in just 2 of 12 more that had been set aside as poorer tests. It grew a conducting nitride in 2 of 10 that did, and only from 450 °C. Of 28 that gave an oxide, another nitride or nothing, it wrongly grew the conductor in 11 (4 with that crowding), and nothing in 14. With O₂ or O₃ as the only co-reactant, all 12 processes of Co, Cu, Ni and W really gave oxides, but it gave the metal in 7. It was off by a mean 122 K (23% of the absolute temperature; +89 K with its sign) in 11 lowest reported temperatures of growth, most of all on the nitrides, against 79 K for guessing their median. In 11 temperatures of decomposition, many only bounds and none on Cu or Ni, it was off by 264 K (51%; +264 K), or 135 K (26%; +84 K) with graphite, against 66 K. Those figures count as 650 °C the 2 that didn't grow below that, and the 7 that didn't decompose (1 with graphite)."], "members": [{"member": "Si2Cl6 and then H2", "note": "The precursor's carbon has no sink in the model's main runs, so any that stays shuts the face, and limits the growth by assumption. A lack of deposition by the precursor alone, or a window's upper end, is therefore no sign that it's stable. In the other limit, if its carbon can also become graphite with no barrier, which may be too easy, the precursor alone still stops up to 650 °C in rev-vdW-DF2. Other residues, or fragments that don't reach bare C, can still shut the face, so that is no sign of stability either.", "rev-vdW-DF2": 0.0, "r²SCAN+rVV10": 0.0, "optB88-vdW": 0.0, "RPBE": 0.0}, {"member": "Si2H6", "note": "The precursor's carbon has no sink in the model's main runs, so any that stays shuts the face, and limits the growth by assumption. A lack of deposition by the precursor alone, or a window's upper end, is therefore no sign that it's stable. In the other limit, if its carbon can also become graphite with no barrier, which may be too easy, the precursor alone still stops up to 650 °C in rev-vdW-DF2. Other residues, or fragments that don't reach bare C, can still shut the face, so that is no sign of stability either.", "rev-vdW-DF2": 0.0, "r²SCAN+rVV10": 0.0, "optB88-vdW": 0.0, "RPBE": 0.0}, {"member": "Si3H8", "note": "The precursor's carbon has no sink in the model's main runs, so any that stays shuts the face, and limits the growth by assumption. A lack of deposition by the precursor alone, or a window's upper end, is therefore no sign that it's stable. In the other limit, if its carbon can also become graphite with no barrier, which may be too easy, the precursor alone still stops up to 650 °C in rev-vdW-DF2. Other residues, or fragments that don't reach bare C, can still shut the face, so that is no sign of stability either.", "rev-vdW-DF2": 0.0, "r²SCAN+rVV10": 0.0, "optB88-vdW": 0.0, "RPBE": 0.0}, {"member": "SiCl4 and then H2", "note": "The precursor's carbon has no sink in the model's main runs, so any that stays shuts the face, and limits the growth by assumption. A lack of deposition by the precursor alone, or a window's upper end, is therefore no sign that it's stable. In the other limit, if its carbon can also become graphite with no barrier, which may be too easy, the precursor alone still stops up to 650 °C in rev-vdW-DF2. Other residues, or fragments that don't reach bare C, can still shut the face, so that is no sign of stability either.", "rev-vdW-DF2": 0.0, "r²SCAN+rVV10": 0.0, "optB88-vdW": 0.0, "RPBE": 0.0}, {"member": "SiH2I2", "note": "The precursor's carbon has no sink in the model's main runs, so any that stays shuts the face, and limits the growth by assumption. A lack of deposition by the precursor alone, or a window's upper end, is therefore no sign that it's stable. In the other limit, if its carbon can also become graphite with no barrier, which may be too easy, the precursor alone still stops up to 650 °C in rev-vdW-DF2. Other residues, or fragments that don't reach bare C, can still shut the face, so that is no sign of stability either. Near or below the simulated amounts of I*, DFT's layers rebuild the face or react, so their saturation is unsure, and a real face may go on reacting.", "rev-vdW-DF2": 0.0, "r²SCAN+rVV10": 0.0, "optB88-vdW": 0.0, "RPBE": 0.0}, {"member": "SiH3CH3", "note": "The precursor's carbon has no sink in the model's main runs, so any that stays shuts the face, and limits the growth by assumption. A lack of deposition by the precursor alone, or a window's upper end, is therefore no sign that it's stable. In the other limit, if its carbon can also become graphite with no barrier, which may be too easy, the precursor alone still stops up to 650 °C in rev-vdW-DF2. Other residues, or fragments that don't reach bare C, can still shut the face, so that is no sign of stability either.", "rev-vdW-DF2": 0.0, "r²SCAN+rVV10": 0.0, "optB88-vdW": 0.0, "RPBE": 0.0}, {"member": "SiH3Cl", "note": "The precursor's carbon has no sink in the model's main runs, so any that stays shuts the face, and limits the growth by assumption. A lack of deposition by the precursor alone, or a window's upper end, is therefore no sign that it's stable. In the other limit, if its carbon can also become graphite with no barrier, which may be too easy, the precursor alone still stops up to 650 °C in rev-vdW-DF2. Other residues, or fragments that don't reach bare C, can still shut the face, so that is no sign of stability either.", "rev-vdW-DF2": 0.0, "r²SCAN+rVV10": 0.0, "optB88-vdW": 0.0, "RPBE": 0.0}, {"member": "SiH3N(CH3)2", "note": "The precursor's carbon has no sink in the model's main runs, so any that stays shuts the face, and limits the growth by assumption. A lack of deposition by the precursor alone, or a window's upper end, is therefore no sign that it's stable. In the other limit, if its carbon can also become graphite with no barrier, which may be too easy, the precursor alone still stops up to 650 °C in rev-vdW-DF2. Other residues, or fragments that don't reach bare C, can still shut the face, so that is no sign of stability either.", "rev-vdW-DF2": 0.0, "r²SCAN+rVV10": 0.0, "optB88-vdW": 0.0, "RPBE": 0.0}, {"member": "SiH4", "note": "The precursor's carbon has no sink in the model's main runs, so any that stays shuts the face, and limits the growth by assumption. A lack of deposition by the precursor alone, or a window's upper end, is therefore no sign that it's stable. In the other limit, if its carbon can also become graphite with no barrier, which may be too easy, the precursor alone still stops up to 650 °C in rev-vdW-DF2. Other residues, or fragments that don't reach bare C, can still shut the face, so that is no sign of stability either.", "rev-vdW-DF2": 0.0, "r²SCAN+rVV10": 0.0, "optB88-vdW": 0.0, "RPBE": 0.0}, {"member": "SiH4 and then H2", "note": "The precursor's carbon has no sink in the model's main runs, so any that stays shuts the face, and limits the growth by assumption. A lack of deposition by the precursor alone, or a window's upper end, is therefore no sign that it's stable. In the other limit, if its carbon can also become graphite with no barrier, which may be too easy, the precursor alone still stops up to 650 °C in rev-vdW-DF2. Other residues, or fragments that don't reach bare C, can still shut the face, so that is no sign of stability either.", "rev-vdW-DF2": 0.0, "r²SCAN+rVV10": 0.0, "optB88-vdW": 0.0, "RPBE": 0.0}, {"member": "SiHCl3 and then H2", "note": "The precursor's carbon has no sink in the model's main runs, so any that stays shuts the face, and limits the growth by assumption. A lack of deposition by the precursor alone, or a window's upper end, is therefore no sign that it's stable. In the other limit, if its carbon can also become graphite with no barrier, which may be too easy, the precursor alone still stops up to 650 °C in rev-vdW-DF2. Other residues, or fragments that don't reach bare C, can still shut the face, so that is no sign of stability either. ", "rev-vdW-DF2": 0.0, "r²SCAN+rVV10": 0.0, "optB88-vdW": 0.0, "RPBE": 0.0}], "agreement": {"margin": 25.0, "all methods but RPBE": {"on_each_member's_sign": {"agree": 0, "disagree": 0, "too_close_to_tell": 11}, "on_each_pair's_order": {"agree": 0, "disagree": 0, "too_close_to_tell": 55}}, "all methods": {"on_each_member's_sign": {"agree": 0, "disagree": 0, "too_close_to_tell": 11}, "on_each_pair's_order": {"agree": 0, "disagree": 0, "too_close_to_tell": 55}}, "r²SCAN+rVV10 against rev-vdW-DF2": {"on_each_member's_sign": {"agree": 0, "disagree": 0, "too_close_to_tell": 11}, "on_each_pair's_order": {"agree": 0, "disagree": 0, "too_close_to_tell": 55}, "mean_difference": 0.0, "mean_absolute_difference_as_percent_of_the_mean_size": null, "mean_absolute_difference_in_changes_between_members_as_percent_of_their_mean_size": null}, "optB88-vdW against rev-vdW-DF2": {"on_each_member's_sign": {"agree": 0, "disagree": 0, "too_close_to_tell": 11}, "on_each_pair's_order": {"agree": 0, "disagree": 0, "too_close_to_tell": 55}, "mean_difference": 0.0, "mean_absolute_difference_as_percent_of_the_mean_size": null, "mean_absolute_difference_in_changes_between_members_as_percent_of_their_mean_size": null}, "RPBE against rev-vdW-DF2": {"on_each_member's_sign": {"agree": 0, "disagree": 0, "too_close_to_tell": 11}, "on_each_pair's_order": {"agree": 0, "disagree": 0, "too_close_to_tell": 55}, "mean_difference": 0.0, "mean_absolute_difference_as_percent_of_the_mean_size": null, "mean_absolute_difference_in_changes_between_members_as_percent_of_their_mean_size": null}}}]}